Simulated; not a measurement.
{"formula": "FrRb2H3", "space_group": "P-3m1", "property": "orbital make-up of the electronic states", "method": {"name": "r²SCAN+rVV10, with Löwdin's projections of the states", "program": "our DFT code", "known_error": "In our tests on 61 crystals, our DFT code and VASP agreed within 0.05 eV on a centre and 1 point on a share nine times in ten, but another choice of orbitals often changes a share by 10 to 60% of itself, and typically moves a centre by 0.1 eV, or by 0.3 for an early metal's d and 0.7 for a metal's p."}, "notes": ["Our DFT code projects the states on free atoms' orbitals, made orthogonal by Löwdin's method, and our own script averages over energy, so counts and shares are approximate.", "A shell's centre is the mean energy of the middle 80% of its filled states, over all its element's atoms, and its marks are the means around their 10% and 90% points. Its count includes its share of the bonds, so a formally empty shell has one too.", "Energies are from the valence-band top, and states are counted down to −12 eV, or −17 for Rb 4p. A shell may have gaps between its marks, so its centre is a mean and needn't be a level. Weight in a distant band can pull a mark far out, and the centre too.", "The shares of the highest filled and the lowest empty state are means over any states that are degenerate with them. Those within 0.3 eV can differ, since a flatter band nearby can outweigh that state.", "These states are calculated without spin–orbit coupling, which would split Rb 4p.", "The remaining notes are on the crystal's structure and ground state.", "Nearly all the compounds of Fr from which the hull is built are copies of like elements' compounds, so a missing competing phase is likelier than usual.", "The gap in r²SCAN+rVV10 is typically 20 to 30% too narrow, by our tests."], "caution": "Some of these results are doubtful; see the notes after them.", "values": {"filled_shells": {"Rb 4p": {"electrons_per_atom": 6.0, "centre_eV": -10.71, "lower_mark_eV": -10.9, "upper_mark_eV": -10.6}, "H 1s": {"electrons_per_atom": 1.6, "centre_eV": -0.68, "lower_mark_eV": -1.3, "upper_mark_eV": -0.3}}, "shares_within_0.3_eV_of_the_valence_band_top_percent": {"H 1s": 89, "the rest": 11}, "shares_within_0.3_eV_of_the_conduction_band_bottom_percent": {"H 1s": 3, "the rest": 97}, "shares_of_the_highest_filled_state_percent": {"H 1s": 93, "the rest": 7}, "shares_of_the_lowest_empty_state_percent": {"the rest": 100}}, "structure": {"cell": {"a": 4.307, "c": 10.609}, "sites": [["Fr", "1a", 0, 0, 0], ["Rb", "2d", "1/3", "2/3", 0.3414], ["H", "1b", 0, 0, 0.5], ["H", "2d", "1/3", "2/3", 0.8148]], "relaxed_in": "r²SCAN+rVV10", "starting_structure": "a guess, made by putting other elements into another crystal's structure, with its cell estimated from like compounds, by learned potentials and a fit to DFT's volumes"}, "ground_state": {"method": "r²SCAN+rVV10", "program": "our DFT code", "energy_above_hull_meV_per_atom": 6, "magnetic_order": "none"}, "notes_on_the_results": {"notes": ["The highest energy at which Rb 4p holds most of the states is −10.51 eV, and the next band begins 2.25 eV above that.", "The rest of the states lies in shells that aren't named, such as most elements' outer s, or in no orbital, as between the atoms. At the conduction-band bottom it is so large that the named shells are a poor description. Most metals' empty p shells aren't projected on, so their neighbours' counts and shares take in part of that weight."]}, "run_times": {"this_property": ["Our DFT code, r²SCAN+rVV10 single point with density of states (6 atoms, 147 k-points, 1,350-point k-mesh for the density of states): 5 s on 16 vCPUs (AMD EPYC)."]}}